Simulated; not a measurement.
{"material": "Fd-3m Si(111) on P-6m2 GaSe(0001)", "family": "junctions of semiconductors and insulators", "design": {"substrate": "GaSe", "film": "Si", "fit": 1}, "method": "One abrupt interface between two stoichiometric slabs in vacuum, at 0 K, with the film strained to the substrate. Indices are on the axes of each space group's standard setting. Each crystal was relaxed beforehand in r²SCAN+rVV10 in VASP. The learned potential PET-MAD ranked its faces and endings, and with D3 chose the arrangement, and but for magnetic metals and some other magnets set the film's thinning and inner displacements and each slab's far face, which DFT holds as they are. r²SCAN+rVV10 in our DFT code (PAW, 480 eV, dipole correction) relaxed up to 6 Å on each side of the interface, and the same atoms of each slab alone, for up to three pairs of endings. The values are those of the pair with the highest work of separation less the cost of its two cuts, which is the potential's less what the bare slabs gain in DFT. A bare slab of diamond, Si, Ge or SiC is then run again, as a single point, from parallel spins on its atoms that lack a fourth neighbour. If that lowers it by over 0.02 J/m², the joined cell is run from the same start. A cell that spin lowers by over 0.005 J/m², and leaves with a force of over 0.3 eV/Å, is relaxed again with it, and each cell's lowest state counts. That is done for the first pair of endings, and for any other that trails it by less than the first's bare slabs gain plus 0.15 J/m², and their ranking then counts each joined cell's gain too. Band edges are those of the unstrained bulk crystals in HSE06, plus any spin–orbit shift, lined up by the atoms' potentials in each slab's middle, and followed to the interface along any field there. The spin–orbit shifts of GaSe are from r²SCAN in VASP.", "check_against_measurements": {"summary": "The valence offsets were compared with published measurements on 103 pairs, whatever face was measured, and the conduction offsets on 40, many of them derived from measured gaps. They were 0.91 and 0.93 eV off (root mean square). Half of the valence offsets were within 0.38 eV, but 19 missed by over 1 eV, and the worst by 3.9 eV. Sorted afterwards, those with a face that is said to be made neutral by a partly filled plane, or with a warning of a field, did no better than predicting no change, and those with a gap of over 6 eV were about 1.2 eV off. The work and the dipole are unchecked. About a fifth of the library was added after this comparison: most of its magnets, ordered alloys and semimetals, every crystal of over 24 atoms, and those with Pr, Nd or a noble gas.", "properties": {"valence offset": {"bar": "missed, with a mean error in a change of 0.92 eV, against a bar of 0.35 and 1.76 for predicting no change", "least_change_taken_as_resolved": "0.95 eV"}, "conduction offset": {"bar": "missed, with a mean error in a change of 0.70 eV, against a bar of 0.35 and 1.42 for predicting no change", "least_change_taken_as_resolved": "0.95 eV"}}}, "known_limit": "Our DFT code often warns that a k-mesh, which is shifted off Γ, lacks the crystal's symmetry. For 107 bulk crystals with that warning, the HSE06 gaps were within 0.1 eV of VASP's. Its effect on the slabs is untested.", "warnings": ["Nothing tests how far the two crystals would react in time, or whether this interface could be grown. Other faces, endings or oxygen contents can give very different values."], "caution": "Some of these results are doubtful; see the notes after them.", "substrate": {"formula": "GaSe", "space_group": "P-6m2", "lattice_lengths_A": [3.76, 3.76, 16.028], "face": "(0001)", "cells_in_the_ending": 1, "outer_planes_before_relaxing": "Se, Ga at 1.2 Å", "on_the_relaxed_bare_face": "each element's outermost atom lies at a depth of 0.0 Å for Se and 1.2 Å for Ga", "hse06_gap_eV": 1.78, "r2scan_rvv10_gap_without_spin_orbit_coupling_eV": 1.39, "spin_orbit_coupling_included": true, "bare_ionisation_energy_eV": 5.41, "bare_electron_affinity_eV": 3.63}, "film": {"formula": "Si", "space_group": "Fd-3m", "lattice_lengths_A": [5.431, 5.431, 5.431], "face": "(111)", "cells_in_the_ending": 1, "outer_planes_before_relaxing": "Si, Si at 0.8 Å", "note": "The lattice lengths are the unstrained crystal's, and the bare levels the strained film's.", "hse06_gap_eV": 1.12, "r2scan_rvv10_gap_without_spin_orbit_coupling_eV": 0.72, "spin_orbit_coupling_included": false, "bare_ionisation_energy_eV": 5.06, "bare_electron_affinity_eV": 3.94}, "fit": "1 cell of Si(111) on 1 of GaSe(0001), with [01-1] along [11-20], in 12.2 Å² and 33 atoms; the film is strained by −2.1% and −2.1% in the plane and +1.1% along its normal", "values": {"valence_offset_eV": null, "conduction_offset_eV": null, "work_of_separation_J_per_m2": null, "shortest_distance_across_A": null, "interface_dipole_eV": null, "alignment": null}, "standard_errors": {"valence_offset_eV": null, "conduction_offset_eV": null, "interface_dipole_eV": null}, "definitions": {"valence_offset_eV": "The film's valence edge less the substrate's.", "conduction_offset_eV": "The film's conduction edge less the substrate's.", "work_of_separation_J_per_m2": "The energy to part the interface into two relaxed slabs, with the film still strained.", "shortest_distance_across_A": "The shortest distance between an atom of the substrate and one of the film.", "interface_dipole_eV": "How far joining raises the film's levels against the substrate's, from where a common vacuum level puts them.", "standard_errors": "Rough allowances for tied endings, a field in a slab, charge in r²SCAN's bands or a semimetal's gap on the k-mesh. They aren't statistical, and leave out the method's own error."}, "search": ["GaSe ends, before relaxing and in one cell of its face, in Se, Ga at 1.2 Å", "Si ends, before relaxing and in one cell of its face, in Si, Si at 0.8 Å", "the far face of Si, away from the interface, is capped with hydrogen, which the count of atoms includes"], "other_endings": null, "bonding": null, "structure": {"cell_A": [[3.76, 0.0, 0.0], [-1.88, 3.256, 0.0], [0.0, 0.0, 69.12]], "symbols": "Se Ga Ga Se Se Ga Ga Se Se Ga Ga Se Se Ga Ga Se Si Si Si Si Si Si Si Si Si Si Si Si Si Si Si Si H", "substrate_atoms": 16, "positions_from_the_learned_potential_A": [[-0.0, 0.0, 6.59], [-0.0, 2.17, 7.75], [0.0, 2.17, 10.2], [0.0, 0.0, 11.36], [1.88, 1.09, 14.62], [0.0, 0.0, 15.78], [0.0, 0.0, 18.21], [1.88, 1.09, 19.37], [0.0, 0.0, 22.64], [0.0, 2.17, 23.8], [0.0, 2.17, 26.23], [0.0, 0.0, 27.38], [1.88, 1.09, 30.65], [1.88, 3.26, 31.81], [-1.87, 3.25, 34.26], [1.89, 1.08, 35.42], [1.8, 1.03, 61.03], [1.8, 3.2, 60.24], [1.8, 3.2, 57.9], [-0.08, 2.12, 57.08], [-0.08, 2.11, 54.74], [1.8, 1.02, 53.92], [1.8, 1.02, 51.56], [1.8, 3.19, 50.74], [1.8, 3.19, 48.39], [-0.08, 2.11, 47.57], [-0.08, 2.11, 45.22], [1.8, 1.02, 44.4], [1.8, 1.03, 42.05], [1.8, 3.2, 41.24], [1.8, 3.21, 38.88], [-0.08, 2.12, 38.09], [1.8, 1.04, 62.53]], "relaxed_positions_A": [[-0.0, 0.0, 6.59], [-0.0, 2.17, 7.75], [0.0, 2.17, 10.2], [0.0, 0.0, 11.36], [1.88, 1.09, 14.62], [0.0, 0.0, 15.78], [0.0, 0.0, 18.21], [1.88, 1.09, 19.37], [0.0, 0.0, 22.64], [0.0, 2.17, 23.8], [0.0, 2.17, 26.23], [0.0, 0.0, 27.38], [1.88, 1.09, 30.65], [1.88, 3.26, 31.81], [-1.85, 3.24, 34.26], [1.91, 1.07, 35.45], [1.78, 1.07, 60.94], [1.78, 3.24, 60.14], [1.78, 3.23, 57.8], [-0.1, 2.15, 56.98], [-0.1, 2.14, 54.64], [1.78, 1.05, 53.82], [1.78, 1.05, 51.47], [1.78, 3.22, 50.65], [1.78, 3.22, 48.3], [-0.1, 2.14, 47.48], [-0.1, 2.14, 45.13], [1.78, 1.05, 44.31], [1.77, 1.06, 41.95], [1.77, 3.23, 41.13], [1.78, 3.23, 38.77], [-0.09, 2.14, 38.02], [1.78, 1.07, 62.43]], "largest_force_eV_per_A": 0.042}, "spins_of_the_dangling_bonds": ["from a start with parallel spins, and in our DFT code's spheres, the one atom with a dangling bond on Si's joining face keeps 0.24 µB when it's bare, and next to none in the joined cell", "spin on the dangling bonds of its joining face lowers Si's bare slab by 0.24 J/m², once it's relaxed again", "starting the dangling bonds with spin lowers the joined cell by next to nothing"], "notes_on_the_results": {"warnings": ["Alone, the slab of Si isn't fully reconstructed, and only its spins keep states out of the depths of its gap. Its bare levels, the dipole and the work may therefore be far from a real surface's, and so may the line-up where the crystals hardly bond.", "The joined cell has next to no gap in r²SCAN, so the offsets depend on how the states there are filled.", "The dangling bonds' spins were started only in the collinear ways that the method names, on structures that were found without them. r²SCAN often favours magnetism too much, and the real face may have none.", "Another pair of endings ties with the first, in this ranking, in that before the spins were tried, or in the potential's alone, so its values could have come first."], "why_null": "Values of valence_offset_eV, conduction_offset_eV, work_of_separation_J_per_m2, shortest_distance_across_A, interface_dipole_eV, alignment, other_endings and bonding that aren't known to be sound are left out."}, "run_times": ["structure search with the learned potential PET-MAD and D3 (33 atoms): 103 s on 16 vCPUs (AMD EPYC).", "r²SCAN+rVV10 potentials and edges of a bulk crystal in our DFT code, 2 runs (2 to 8 atoms): 5 s each on 16 vCPUs (AMD EPYC, Intel Xeon).", "HSE06 band edges of a bulk crystal in our DFT code, 2 runs (2 to 8 atoms): 6 to 9 s each on 16 vCPUs (AMD EPYC, Intel Xeon).", "r²SCAN+rVV10 relaxation of a slab in our DFT code, 5 runs (16 to 33 atoms): 23 to 129 s each on 16 vCPUs (AMD EPYC).", "r²SCAN+rVV10 single point of a slab in our DFT code, 5 runs (16 to 33 atoms): 8 to 61 s each on 16 vCPUs (AMD EPYC, Intel Xeon).", "r²SCAN+rVV10 single point of a slab, from further starts of its spins, in our DFT code, 4 runs (17 to 33 atoms): 25 to 483 s each on 16 vCPUs (Intel Xeon).", "r²SCAN+rVV10 relaxation of a slab, from further starts of its spins, in our DFT code (17 atoms): 185 s on 16 vCPUs (Intel Xeon).", "HSE06 band edges of GaSe, at listed points and over the zone, in our DFT code (8 atoms): 20 s on 16 vCPUs (AMD EPYC).", "HSE06 band edges of Si, at listed points and over the zone, in our DFT code (2 atoms): 7 s on 16 vCPUs (AMD EPYC)."]}